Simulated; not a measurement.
{"formula": "Mo3PtCuN", "space_group": "P2_13", "property": "Bader charges", "method": {"name": "r²SCAN, with Bader's analysis of the density", "program": "our DFT code", "known_error": "In our tests on over 100 crystals, our DFT code's and VASP's mean charges of an element differed by 0.01 e in the median, and by about 0.3 e at most, in perchlorates, where our DFT code's match a calculation with all the electrons."}, "notes": ["A Bader charge is not an oxidation state: in a salt it's usually smaller, and in an alloy it also counts how the atoms share the space.", "Our own script averages the atoms' charges, and gives any maximum of the density on a bond between two like atoms of a non-metal or metalloid to those atoms.", "Electrons between the atoms, as in an electride, count as an atom's unless the density has a maximum there.", "The values leave out spin–orbit coupling."], "structure": {"cell": {"a": 6.758}, "sites": [["Mo", "12b", 0.0389, 0.1256, 0.8049], ["Pt", "4a", 0.5655, 0.5655, 0.5655], ["Cu", "4a", 0.1855, 0.1855, 0.1855], ["N", "4a", 0.8726, 0.8726, 0.8726]], "relaxed_in": "r²SCAN", "starting_structure": "a guess, made by putting other elements into another crystal's structure, and relaxing or resizing it with learned potentials"}, "values": {"mean_charges_e": {"Mo": 0.95, "Pt": -1.21, "Cu": -0.11, "N": -1.51}, "mean_basin_volumes_Å3": {"Mo": 12.9, "Pt": 18.6, "Cu": 11.2, "N": 8.6}}, "ground_state": {"method": "r²SCAN", "program": "our DFT code", "energy_above_hull_meV_per_atom": 0, "magnetic_order": "none"}, "run_times": {"this_property": ["Our DFT code, r²SCAN single point with Bader charges (24 atoms, 432 k-points): 49 s on 16 vCPUs (Intel Xeon)."]}}